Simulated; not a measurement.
{"formula": "Ni15GeSi4", "space_group": "P4/mmm", "property": "magnetic ground state among collinear orders", "method": {"name": "r²SCAN", "program": "dft", "known_error": "On metals of V to Ni other than oxides and halides in our tests, it told rightly whether a magnet has a net moment or is an antiferromagnet in 82 of 96, made strong magnets' net moments 14% too large on average, and gave moments to 13 of 22 that have no magnetic order. Its competing phases and elements may have used any of our builds. Put on one zero, their energies agreed within 0.13 meV per atom in nine of ten, but about one magnetic run in fifty ended in another state."}, "notes": ["The moments are spins alone, and a site's is that within a sphere whose radius is about 0.4 of its atom's shortest bond.", "A label such as Ni2 counts that element's sites, in the structure's order."], "caution": "Some of these results are doubtful; see the notes after them.", "structure": {"cell": {"a": 3.479, "c": 17.392}, "sites": [["Ni", "1a", 0, 0, 0], ["Ni", "2e", 0, 0.5, 0.5], ["Ni", "2g", 0, 0, 0.2026], ["Ni", "2g", 0, 0, 0.4008], ["Ni", "4i", 0, 0.5, 0.1039], ["Ni", "4i", 0, 0.5, 0.3017], ["Ge", "1c", 0.5, 0.5, 0], ["Si", "2h", 0.5, 0.5, 0.2023], ["Si", "2h", 0.5, 0.5, 0.4008]], "relaxed_in": "r²SCAN", "starting_structure": "a guess, made by putting other elements into another crystal's structure, and relaxing or resizing it with learned potentials"}, "values": {"magnetic_order": "ferromagnetic", "kind_of_order_is_decided_in_this_method": false, "net_moment_μB_per_formula_unit": 0.5, "magnetisation_T": 0.028, "site_moments_μB": {"Ni2": 0.05, "Ni3": 0.04, "Ni4": 0.05, "Ni5": 0.04, "Ni6": 0.04}, "spin_polarisation_at_fermi_level_percent": -31, "list_of_orders": [{"order": "parallel spins", "energy_meV_per_magnetic_atom": 0}, {"order": "no moments", "energy_meV_per_magnetic_atom": 0.2}]}, "ground_state": {"method": "r²SCAN", "program": "dft", "energy_above_hull_meV_per_atom": 1}, "notes_on_the_results": {"notes": ["By their coarse meshes of k-points, the list's energies can be several meV off.", "The polarisation is averaged over about 0.1 eV, and is negative since it favours the minority spin.", "The magnetic order is undecided, since the lowest states are too close to rank with confidence. One of them has no moments, and the values are for another. DFT often gives a metal weak moments that the real one lacks, so this one's may not be real.", "This is the lowest state found from 11 collinear starts. The list's distances and energies, per magnetic atom, are from rougher runs with fewer k-points, on the structure relaxed from parallel spins. With the full k-points, and relaxed only where that promised a gain, the best other state lies 0.2 meV per magnetic atom higher. The atoms that count as magnetic here are 93% of the Ni."]}}